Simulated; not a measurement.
{"reaction": "WCl5 + GeH2 → W(GeH2Cl)Cl4", "what": "Insertion in the gas: GeH2 inserts into the W–Cl bond.", "about": "One reaction of two uncharged molecules in the gas. The first is a precursor for atomic layer or chemical vapour deposition, a fragment of one or the product of its earlier exchanges, and the other a co-reactant, etchant, by-product or radical that it may meet. Such reactions run where doses overlap, and are only analogues of those on a surface. The reaction was listed by rule, so the same pair may react faster in another way, and its molecules may never have been made. Each is taken as a monomer, though some, such as BH3 and many of Al's, dimerise. Formulas show which atoms are joined, and no multiple bonds.", "method": {"program": "PySCF 2.15.1, in Gaussian basis sets with density fitting. Elements beyond Kr have scalar-relativistic core potentials, and lighter ones no relativity.", "search": "The learned potential OrbMol-v2 searched each molecule's shapes, conformers and spins. It sought the path from random guesses with the bonds half made, and by drawing the free molecules together, and followed each saddle down on both sides. Isomers of one complex are taken to interconvert freely.", "structures": "The lowest few forms of each molecule and the lowest path's saddles were relaxed in ωB97X-D3(BJ), in def2-TZVP with def2-SVP on C and H. So were that path's intermediates, and the reactants' complex and the deepest one where the potential binds them by over 34 kJ/mol, in one whole spin. That functional also gave the harmonic vibrations (by finite differences), the dipoles, the Mayer bond orders and the Hirshfeld charges, whose free atoms are spherical, spin-restricted Hartree–Fock ones.", "energies": "Single points on those structures in def2-TZVPD, with no counterpoise correction. ωB97M-V is the main method, and each molecule has the spin that is lowest in it. Open shells are unrestricted, and so is a singlet saddle, pair's complex or molecule with a partly filled d shell, where ωB97X-D3(BJ) finds that lower. Those states were tested for stability only in that functional, from which the others start. The d⁰ molecules of Cr, Ru and Os were tested too, unless a doubt says otherwise, but are taken as open shells only where all four functionals prefer that by 8 kJ/mol or more, since exact exchange favours it. Other singlet molecules are restricted and untested. r²SCAN has no exact exchange, and usually puts barriers too low. Spin–orbit coupling is left out, but for the levels of free O, OH and halogen atoms, which are from separate first-order PBE0 runs in our DFT code.", "CCSD(T)": "On restricted Hartree–Fock orbitals with a frozen core, in def2-TZVPP, plus MP2's change on going to def2-QZVPP. It isn't extrapolated to a complete basis. Transition metals' outer s and p shells, and the d shells of Ga to Br and In to I, are correlated in these valence bases with no counterpoise correction, which overbinds their saddles and complexes (by up to 26 kJ/mol, or 39%, in a few tests in MP2).", "thermal_terms": "Ideal gases at 1 bar, of rigid rotors with unscaled harmonic vibrations, each in one conformer. The entropy of modes under about 100 cm⁻¹ is damped by Grimme's formula. All the methods share these terms.", "rates": "Transition-state theory from the free reactants over each saddle, with Eckart's tunnelling. That is in series with their meeting, as hard spheres 5 Å across, and with the products' parting, by detailed balance with such a meeting (or for a single product, with its falling apart at kT/h). They're forward rates, in the limit of high pressure, with any complex in a steady state. An error of 10 kJ/mol changes one eightfold at 300 °C. The shared entropies' error can be tenfold too, and isn't in the spread."}, "known_errors": ["Against measurements on small molecules, ωB97M-V missed three of our five marks. Its reaction enthalpies are off by 7 kJ/mol on average (8%) in 27 cases with no transition metal, which passed, and by 20 (24%) in 14 with one, which missed. Its 16 rates of abstraction are off threefold on average, which passed. Its 12 other rates are off twentyfold, and their changes between like cases by 106%, which missed. The worst are its only two of transition metals: Ti(NMe2)4 with NH3 is ten million times too slow, for no known reason, and Fe(CO)4 with H2, which changes spin, 20,000 times too fast. Its 20 activation energies are off by 7 kJ/mol (42%), which missed. In that order CCSD(T), which lacks that Ti case, is off by 6%, 16%, elevenfold, eightfold and 21%. Four more cases have no calculated rate. Nearly all the rates are of silanes and germanes, and none is of Mo, W, Ru, Rh or Ir, nor of an exchange between centres, a silylation, an addition to an oxo or a transfer of O.", "In 47 random cases with a rate, most of them small, a separate search from other random starts gave one over ten times higher in 1 (2%), by 300,000 times, and over ten times lower in 2.", "DFT refines only the potential's lowest saddle for a stage, unless that fails. "], "molecules": {"WCl5": {"spin": "doublet", "reacting_bonds": ["W–Cl 2.30 Å, order 1.10"], "charges_e": ["W +0.51"], "dipole_D": 0.77, "symmetry_number": 6}, "GeH2": {"spin": "singlet", "dipole_D": 0.05, "symmetry_number": 2}, "W(GeH2Cl)Cl4": {"spin": "doublet", "reacting_bonds": ["W–Ge 2.54 Å, order 0.85", "Ge–Cl 2.22 Å, order 0.80"], "charges_e": ["W +0.36", "Ge +0.26"], "dipole_D": 2.6, "symmetry_number": 1}}, "the_parted_bond_in_the_product": "W–Cl 2.65 Å, order 0.40", "reaction_enthalpy_at_298_K_kJ_mol": {"ωB97M-V": -184.3, "PW6B95-D3(BJ)": -187.5, "PBE0-D3(BJ)": -195.5, "r²SCAN-D4": -188.9, "CCSD(T)": -193.6, "range": "11.2 kJ/mol, 6% of their mean size", "signs": "agree"}, "of_which_zero_point_kJ_mol": 15.5, "reaction_entropy_at_298_K_J_mol_K": -158.2, "ωB97M-V_reaction_free_energy_at_1_bar_kJ_mol": {"100 °C": -125.2, "200 °C": -109.4, "300 °C": -93.7, "400 °C": -78.2}, "paths": [{"whole_spin": "doublet", "tries": 64, "path": "The lowest found. A lower one may exist.", "stages": [{"no_barrier": "On the potential the free reactants can fall together into the product with no barrier. ωB97X-D3(BJ) single points at 23 places on that approach, from +7 to -244 kJ/mol over those molecules in their lowest spins, show none over 4 kJ/mol, though one between two of them wouldn't show, and that functional and basis tend to bind more than ωB97M-V does."}], "lowest_complexes_found": [{"what": "the reactants' complex", "enthalpy_over_the_free_reactants_at_298_K_kJ_mol": {"ωB97M-V": -112.5, "PW6B95-D3(BJ)": -122.2, "PBE0-D3(BJ)": -122.8, "r²SCAN-D4": -120.3, "range": "10.3 kJ/mol, 9% of their mean size", "signs": "agree"}, "entropy_at_298_K_J_mol_K": -150.4, "parting": ["W–Cl 2.46 Å, order 0.61"], "forming": ["W–Ge 3.15 Å, order 0.23", "Ge–Cl 2.36 Å, order 0.60"], "other_bonds_between_the_two": ["W–H 1.85 Å, order 0.47"], "charge_on_the_first_reactants_atoms_e": -0.06, "spin_on_them": 1.0}]}], "rates": {"no_saddle": "The methods enter only by the reaction's free energy, so their agreement says nothing of the rate's error.", "°C": [100, 200, 300, 400], "log10_rate_constant_cm3_per_molecule_and_s": {"hard spheres": [-9.6, -9.5, -9.5, -9.4]}, "ωB97M-V_log10_chance_per_collision": [0.0, 0.0, 0.0, 0.0], "ωB97M-V_limited_at_300_°C_by": "the reactants' meeting, so this is only a ceiling, and the need to line up can make the real rate far lower"}, "doubts": ["A single product has to lose its energy in collisions, so at a reactor's low pressure the rate can be far lower, or the product may fall apart in another way.", "An open 5d shell has strong spin–orbit coupling, which is left out, and can move these energies by tens of kJ/mol."], "notes_on_the_results": {"doubts": ["In the product the parted bond is only 0.35 Å longer than it was, so some of it remains, as a bridge or as in a σ complex."]}, "run_times": ["search over shapes, conformers and spins, with the learned potential OrbMol-v2, 3 runs (3 to 9 atoms): 9 to 28 s each on 4 vCPUs (AMD EPYC, Intel Xeon).", "ωB97X-D3(BJ) relaxations and vibrations, and single points in four functionals, in PySCF (6 atoms): 1,793 s on 16 vCPUs (AMD EPYC).", "ωB97X-D3(BJ) relaxations and vibrations, and single points in four functionals, in PySCF (3 atoms): 19 s on 4 vCPUs (AMD EPYC).", "ωB97X-D3(BJ) relaxations and vibrations, and single points in four functionals, in PySCF (9 atoms): 2,476 s on 8 vCPUs (AMD EPYC).", "search for a reaction's path, with the learned potential OrbMol-v2 (9 atoms): 135 s on 16 vCPUs (AMD EPYC).", "ωB97X-D3(BJ) single points along a path, in PySCF (9 atoms): 3,526 s on 8 vCPUs (AMD EPYC).", "ωB97X-D3(BJ) relaxation of a complex, its vibrations, and single points in four functionals, in PySCF (9 atoms): 3,495 s on 8 vCPUs (AMD EPYC).", "CCSD(T) in a triple-zeta basis, and MP2 in that and a quadruple-zeta one, in PySCF (6 atoms): 5,439 s on 16 vCPUs (AMD EPYC).", "CCSD(T) in a triple-zeta basis, and MP2 in that and a quadruple-zeta one, in PySCF (3 atoms): 7 s on 4 vCPUs (AMD EPYC).", "CCSD(T) in a triple-zeta basis, and MP2 in that and a quadruple-zeta one, in PySCF (9 atoms): 16,223 s on 32 vCPUs (AMD EPYC)."]}